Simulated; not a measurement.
{"material": "I-42d CuInTe₂(001) on P4/nmm AgLaOS(001)", "family": "junctions of semiconductors and insulators", "design": {"substrate": "AgLaOS", "film": "CuInTe2", "fit": 1}, "method": "One abrupt interface between two stoichiometric slabs in vacuum, at 0 K, with the film strained to the substrate. Indices are on the axes of each space group's standard setting. Each crystal was relaxed beforehand in r²SCAN+rVV10 in VASP. The learned potential PET-MAD ranked its faces and endings, and with D3 chose the arrangement, and but for magnetic metals and some other magnets set the film's thinning and inner displacements and each slab's far face, which DFT holds as they are. r²SCAN+rVV10 in our DFT code (PAW, 480 eV, dipole correction) relaxed up to 6 Å on each side of the interface, and the same atoms of each slab alone, for up to three pairs of endings. The values are those of the pair with the highest work of separation less the cost of its two cuts, which is the potential's less what the bare slabs gain in DFT. That pair's bare substrate is then looked up in a table, made once beforehand, of the slabs that this library's calculations relaxed for the same cut of that face. The lowest in the same cell and on the same k-mesh is taken, unless one on another mesh, or in a smaller cell that tiles this one, is clearly lower. Any with more paired anions is passed over. The table's slab is run as it stands, in this cell and on this k-mesh, and here it's 0.28 J/m² lower than the search's own. So the work of separation, the substrate's bare levels and the dipole are that slab's. The field that carries the joined cell's band edges to the interface is still fitted with the search's own slab. That pair's bare film is then compared, by its shape, with a table, made once beforehand, of the substrates that this library's calculations relaxed for the same cut of its face. Here the most like of them lies clearly above the lowest in a cell that tiles this one, of those with no more paired anions. So the film is also started from that lowest slab, strained to fit, and relaxed and run in the same way as the search's. It ends 0.10 J/m² lower, so the work of separation, the film's bare levels and the dipole are that film's. The field that carries the film's band edges to the interface in the joined cell is still fitted with the search's own film. Band edges are those of the unstrained bulk crystals in HSE06, plus any spin–orbit shift, lined up by the atoms' potentials in each slab's middle, and followed to the interface along any field there. The spin–orbit shifts of AgLaOS and CuInTe₂ are from r²SCAN in VASP.", "check_against_measurements": {"summary": "The valence offsets were compared with published measurements on 103 pairs, whatever face was measured, and the conduction offsets on 40, many of them derived from measured gaps. They were 0.91 and 0.93 eV off (root mean square). Half of the valence offsets were within 0.38 eV, but 19 missed by over 1 eV, and the worst by 3.9 eV. Sorted afterwards, those with a face that is said to be made neutral by a partly filled plane, or with a warning of a field, did no better than predicting no change, and those with a gap of over 6 eV were about 1.2 eV off. The work and the dipole are unchecked. About a fifth of the library was added after this comparison: most of its magnets, ordered alloys and semimetals, every crystal of over 24 atoms, and those with Pr, Nd or a noble gas.", "properties": {"valence offset": {"bar": "missed, with a mean error in a change of 0.92 eV, against a bar of 0.35 and 1.76 for predicting no change", "least_change_taken_as_resolved": "0.95 eV"}, "conduction offset": {"bar": "missed, with a mean error in a change of 0.70 eV, against a bar of 0.35 and 1.42 for predicting no change", "least_change_taken_as_resolved": "0.95 eV"}}}, "known_limit": "Our DFT code often warns that a k-mesh, which is shifted off Γ, lacks the crystal's symmetry. For 107 bulk crystals with that warning, the HSE06 gaps were within 0.1 eV of VASP's. Its effect on the slabs is untested.", "warnings": ["Nothing tests how far the two crystals would react in time, or whether this interface could be grown. Other faces, endings or oxygen contents can give very different values."], "caution": "Some of these results are doubtful; see the notes after them.", "substrate": {"formula": "AgLaOS", "space_group": "P4/nmm", "lattice_lengths_A": [4.052, 4.052, 9.009], "face": "(001)", "cells_in_the_ending": 1, "outer_planes_before_relaxing": "Ag, S at 1.7 Å (the cut goes through a plane of Ag₂, and leaves it partly filled, with Ag)", "on_the_relaxed_bare_face": "each element's outermost atom lies at a depth of 0.0 Å for S, 1.3 Å for Ag, 4.2 Å for La and 5.5 Å for O", "hse06_gap_eV": 2.39, "r2scan_rvv10_gap_without_spin_orbit_coupling_eV": 1.77, "spin_orbit_coupling_included": true, "bare_ionisation_energy_eV": 5.9, "bare_electron_affinity_eV": 3.5}, "film": {"formula": "CuInTe2", "space_group": "I-42d", "lattice_lengths_A": [6.209, 6.209, 12.407], "face": "(001)", "cells_in_the_ending": 1, "outer_planes_before_relaxing": "Te, CuIn at 1.6 Å (the cut goes through a plane of Te₂, and leaves it partly filled, with Te)", "on_the_relaxed_bare_face": "each element's outermost atom lies at a depth of 0.0 Å for Te, 1.3 Å for Cu and 1.4 Å for In", "note": "The lattice lengths are the unstrained crystal's, and the bare levels the strained film's.", "hse06_gap_eV": 0.83, "r2scan_rvv10_gap_without_spin_orbit_coupling_eV": 0.46, "spin_orbit_coupling_included": true, "bare_ionisation_energy_eV": null, "bare_electron_affinity_eV": null}, "fit": "2 cells of CuInTe₂(001) on 5 of AgLaOS(001), with [110] along [120], in 82.1 Å² and 144 atoms; the film is strained by +3.2% and +3.2% in the plane and −4.4% along its normal", "values": {"valence_offset_eV": 0.73, "conduction_offset_eV": -0.83, "work_of_separation_J_per_m2": null, "shortest_distance_across_A": 2.66, "interface_dipole_eV": null, "alignment": "straddling (type I), with the lower conduction edge in CuInTe₂ and the higher valence edge in CuInTe₂"}, "standard_errors": {}, "definitions": {"valence_offset_eV": "The film's valence edge less the substrate's.", "conduction_offset_eV": "The film's conduction edge less the substrate's.", "work_of_separation_J_per_m2": "The energy to part the interface into two relaxed slabs, with the film still strained.", "shortest_distance_across_A": "The shortest distance between an atom of the substrate and one of the film.", "interface_dipole_eV": "How far joining raises the film's levels against the substrate's, from where a common vacuum level puts them."}, "search": ["AgLaOS ends, before relaxing and in one cell of its face, in Ag, S at 1.7 Å (the cut goes through a plane of Ag₂, and leaves it partly filled, with Ag)", "CuInTe₂ ends, before relaxing and in one cell of its face, in Te, CuIn at 1.6 Å (the cut goes through a plane of Te₂, and leaves it partly filled, with Te)"], "other_endings": [], "bonding": "shortest distance across 2.66 Å (In–S, the film's atom first); contacts within 1.17 times their covalent radii and 0.7 Å of both atoms' shortest: In–S 2.4 per nm² at 2.66–2.75 Å, Te–Ag 7.3 per nm² at 2.72–2.95 Å, In–Ag 7.3 per nm² at 2.78–3.28 Å, Cu–Ag 1.2 per nm² at 2.82 Å", "structure": {"cell_A": [[4.052, 8.104, 0.0], [-8.104, 4.052, 0.0], [0.0, 0.0, 56.0]], "symbols": "Ag S La O O La S Ag Ag S La O O La S Ag Ag S La O O La S Ag Ag S La O O La S Ag Ag S La O O La S Ag Ag S La O O La S Ag Ag S La O O La S Ag Ag S La O O La S Ag Ag S La O O La S Ag Ag S La O O La S Ag Te Cu In Te Te Cu In Te Te Cu In Te Te Cu In Te Te Cu In Te Te Cu In Te Te Cu In Te Te Cu In Te Te Cu In Te Te Cu In Te Te Cu In Te Te Cu In Te Te Cu In Te Te Cu In Te Te Cu In Te Te Cu In Te", "substrate_atoms": 80, "positions_from_the_learned_potential_A": [[-4.05, 4.05, 6.88], [-4.06, 6.07, 8.09], [-2.03, 4.05, 9.74], [-4.05, 4.05, 10.93], [-2.03, 6.08, 10.95], [-4.05, 6.08, 12.18], [-2.03, 4.05, 13.72], [-4.05, 4.05, 15.46], [-2.03, 6.08, 15.46], [-4.05, 6.08, 17.19], [-2.03, 4.05, 18.73], [-4.06, 4.06, 19.94], [-2.03, 6.09, 19.94], [-4.06, 6.08, 21.23], [-2.04, 4.1, 22.6], [-1.27, 5.95, 24.33], [-4.05, 8.1, 6.88], [-4.06, 10.12, 8.09], [-2.03, 8.1, 9.74], [-4.05, 8.1, 10.93], [-2.03, 10.13, 10.95], [-4.05, 10.13, 12.18], [-2.03, 8.1, 13.72], [-4.05, 8.1, 15.46], [-2.03, 10.13, 15.46], [-4.05, 10.13, 17.19], [-2.03, 8.1, 18.73], [-4.03, 8.12, 19.98], [-2.03, 10.13, 20.02], [-4.08, 10.14, 21.2], [-1.72, 7.95, 22.92], [-2.01, 10.17, 23.94], [-4.05, 12.15, 6.88], [-0.01, 2.02, 8.09], [-6.08, 4.05, 9.74], [4.05, 8.1, 10.93], [-6.08, 6.08, 10.95], [-0.0, 2.03, 12.18], [-6.08, 4.05, 13.72], [0.0, 0.0, 15.46], [-6.08, 6.08, 15.46], [-0.0, 2.03, 17.19], [-6.08, 4.05, 18.73], [-4.04, 12.15, 19.95], [-6.07, 6.07, 19.92], [0.01, 2.04, 21.16], [-6.07, 4.29, 22.89], [-6.79, 6.25, 24.4], [0.0, 4.05, 6.88], [-0.01, 6.07, 8.09], [2.02, 4.05, 9.74], [-0.0, 4.05, 10.93], [2.03, 6.08, 10.95], [-0.0, 6.08, 12.18], [2.03, 4.05, 13.72], [-0.0, 4.05, 15.46], [2.03, 6.08, 15.46], [-0.0, 6.08, 17.19], [2.03, 4.05, 18.73], [0.01, 4.05, 19.87], [2.05, 6.08, 19.95], [0.0, 6.06, 21.15], [1.96, 3.96, 22.65], [1.81, 5.97, 24.11], [0.0, 8.1, 6.88], [-0.01, 10.12, 8.09], [2.02, 8.1, 9.74], [-0.0, 8.1, 10.93], [-2.03, 2.03, 10.95], [-4.05, 2.03, 12.18], [2.03, 8.1, 13.72], [-0.0, 8.1, 15.46], [-2.03, 2.03, 15.46], [-4.05, 2.03, 17.19], [2.03, 8.1, 18.73], [0.0, 8.11, 19.91], [-2.02, 2.02, 19.92], [-4.03, 2.03, 21.17], [1.97, 8.13, 22.68], [-1.91, 2.07, 24.05], [-6.05, 5.77, 49.12], [-1.13, 8.65, 47.1], [-4.5, 5.19, 47.04], [-5.04, 2.73, 45.74], [-0.64, 0.88, 45.8], [-6.89, 3.87, 44.29], [-2.8, 1.87, 44.24], [-3.91, 10.15, 42.78], [-5.8, 5.71, 42.78], [-3.84, 4.9, 41.3], [-1.81, 8.95, 41.3], [-1.0, 0.78, 39.82], [-4.66, 2.94, 39.82], [-2.83, 1.85, 38.33], [-6.88, 3.88, 38.33], [-5.94, 6.1, 36.85], [-3.78, 9.76, 36.85], [-1.82, 8.95, 35.37], [-3.84, 4.9, 35.37], [-5.05, 2.8, 33.88], [-0.61, 0.91, 33.88], [-6.88, 3.88, 32.4], [-2.83, 1.85, 32.4], [-3.91, 10.15, 30.92], [-5.8, 5.71, 30.92], [-3.79, 5.01, 29.36], [-1.81, 8.94, 29.25], [-1.01, 0.77, 28.11], [-4.69, 3.09, 27.84], [-2.59, 2.17, 26.65], [-6.92, 4.25, 26.26], [-4.09, 9.88, 25.71], [0.03, 7.79, 49.12], [0.89, 2.57, 47.1], [1.58, 7.22, 47.04], [1.04, 4.75, 45.74], [-2.67, 6.96, 45.8], [-0.82, 5.9, 44.29], [-4.82, 7.95, 44.24], [-1.88, 4.07, 42.78], [0.28, 7.74, 42.78], [2.24, 6.93, 41.3], [0.21, 2.87, 41.3], [-3.02, 6.86, 39.82], [1.42, 4.96, 39.82], [-4.86, 7.93, 38.33], [-0.8, 5.91, 38.33], [0.14, 8.13, 36.85], [-1.75, 3.69, 36.85], [0.21, 2.87, 35.37], [2.24, 6.92, 35.37], [1.03, 4.83, 33.88], [-2.63, 6.99, 33.88], [-0.8, 5.91, 32.4], [-4.85, 7.93, 32.4], [-1.88, 4.07, 30.92], [0.28, 7.74, 30.92], [2.23, 6.9, 29.52], [0.2, 2.86, 29.51], [-2.6, 6.67, 27.77], [1.28, 4.97, 28.06], [-4.57, 8.12, 27.51], [0.32, 8.23, 25.1], [-0.61, 3.76, 25.79]], "relaxed_positions_A": [[-4.05, 4.05, 6.88], [-4.06, 6.07, 8.09], [-2.03, 4.05, 9.74], [-4.05, 4.05, 10.93], [-2.03, 6.08, 10.95], [-4.05, 6.08, 12.18], [-2.03, 4.05, 13.72], [-4.05, 4.05, 15.46], [-2.03, 6.08, 15.46], [-4.05, 6.08, 17.19], [-2.03, 4.05, 18.73], [-4.06, 4.05, 19.98], [-2.03, 6.08, 19.96], [-4.06, 6.08, 21.23], [-2.02, 4.03, 22.75], [-1.44, 5.99, 24.26], [-4.05, 8.1, 6.88], [-4.06, 10.12, 8.09], [-2.03, 8.1, 9.74], [-4.05, 8.1, 10.93], [-2.03, 10.13, 10.95], [-4.05, 10.13, 12.18], [-2.03, 8.1, 13.72], [-4.05, 8.1, 15.46], [-2.03, 10.13, 15.46], [-4.05, 10.13, 17.19], [-2.03, 8.1, 18.73], [-4.03, 8.11, 19.98], [-2.03, 10.13, 20.05], [-4.09, 10.12, 21.23], [-1.81, 8.01, 22.86], [-1.9, 10.26, 24.0], [-4.05, 12.15, 6.88], [-0.01, 2.02, 8.09], [-6.08, 4.05, 9.74], [4.05, 8.1, 10.93], [-6.08, 6.08, 10.95], [0.0, 2.03, 12.18], [-6.08, 4.05, 13.72], [0.0, 0.0, 15.46], [-6.08, 6.08, 15.46], [0.0, 2.03, 17.19], [-6.08, 4.05, 18.73], [-4.05, 12.14, 20.0], [-6.07, 6.06, 19.93], [0.02, 2.05, 21.18], [-6.03, 4.42, 23.07], [-6.72, 6.36, 24.44], [0.0, 4.05, 6.88], [-0.01, 6.07, 8.09], [2.02, 4.05, 9.74], [-0.0, 4.05, 10.93], [2.03, 6.08, 10.95], [0.0, 6.08, 12.18], [2.03, 4.05, 13.72], [0.0, 4.05, 15.46], [2.03, 6.08, 15.46], [0.0, 6.08, 17.19], [2.03, 4.05, 18.73], [-0.0, 4.04, 19.89], [2.04, 6.08, 19.95], [0.01, 6.05, 21.15], [2.0, 3.98, 22.59], [1.51, 5.88, 24.23], [0.0, 8.1, 6.88], [-0.01, 10.12, 8.09], [2.02, 8.1, 9.74], [-0.0, 8.1, 10.93], [-2.03, 2.03, 10.95], [-4.05, 2.03, 12.18], [2.03, 8.1, 13.72], [0.0, 8.1, 15.46], [-2.03, 2.03, 15.46], [-4.05, 2.03, 17.19], [2.03, 8.1, 18.73], [0.01, 8.11, 19.93], [-2.02, 2.02, 19.96], [-4.02, 2.02, 21.18], [1.94, 8.1, 22.84], [-1.74, 2.13, 24.34], [-6.26, 5.86, 49.11], [-1.34, 8.75, 47.09], [-4.71, 5.29, 47.03], [-5.25, 2.82, 45.74], [-0.85, 0.98, 45.79], [-7.1, 3.97, 44.28], [-3.01, 1.97, 44.23], [-4.12, 10.25, 42.77], [-6.01, 5.81, 42.77], [-4.05, 5.0, 41.29], [-2.02, 9.05, 41.29], [-1.2, 0.88, 39.81], [-4.87, 3.04, 39.81], [-3.04, 1.95, 38.32], [-7.09, 3.98, 38.32], [-6.15, 6.2, 36.84], [-3.99, 9.86, 36.84], [-2.03, 9.05, 35.36], [-4.05, 5.0, 35.36], [-5.26, 2.9, 33.87], [-0.82, 1.01, 33.88], [-7.09, 3.98, 32.39], [-3.04, 1.95, 32.39], [-4.12, 10.25, 30.91], [-6.01, 5.81, 30.91], [-3.98, 5.14, 29.38], [-2.03, 9.02, 29.21], [-1.28, 0.97, 27.95], [-4.96, 3.28, 27.88], [-3.3, 1.81, 26.67], [-7.15, 4.26, 26.21], [-4.16, 9.92, 25.53], [-0.18, 7.89, 49.11], [0.68, 2.67, 47.09], [1.37, 7.32, 47.03], [0.83, 4.85, 45.74], [-2.88, 7.06, 45.79], [-1.02, 6.0, 44.28], [-5.03, 8.05, 44.23], [-2.09, 4.17, 42.77], [0.07, 7.84, 42.77], [2.03, 7.02, 41.29], [0.0, 2.97, 41.29], [-3.23, 6.95, 39.81], [1.21, 5.06, 39.81], [-5.07, 8.03, 38.32], [-1.01, 6.01, 38.32], [-0.07, 8.23, 36.84], [-1.96, 3.78, 36.84], [0.0, 2.97, 35.36], [2.03, 7.02, 35.36], [0.82, 4.93, 33.87], [-2.84, 7.09, 33.88], [-1.01, 6.0, 32.39], [-5.06, 8.03, 32.39], [-2.09, 4.17, 30.91], [0.07, 7.84, 30.91], [2.07, 7.15, 29.5], [-0.03, 2.94, 29.52], [-2.68, 6.68, 27.77], [1.35, 4.98, 28.16], [-4.52, 8.25, 27.4], [0.13, 8.32, 24.78], [-0.18, 4.15, 25.82]], "largest_force_eV_per_A": 0.033}, "notes_on_the_results": {"warnings": ["AgLaOS's bare levels, and so the dipole, are those of its partly filled plane, and may be far from a real surface's. So may the line-up, where the crystals hardly bond.", "CuInTe₂'s bare levels, and so the dipole, are those of its partly filled plane, and may be far from a real surface's. So may the line-up, where the crystals hardly bond.", "The joined cell has rearranged, moving an atom of In in CuInTe₂ by 3.1 Å, and another search could end elsewhere.", "The crystals have begun to react or mix, and the values include that. These atoms have lost at least half of their shortest bonds to their own crystal, and are bonded to the other: 1 In of CuInTe₂ (from Te to S) and 1 Te of CuInTe₂ (from Cu to Ag).", "Alone, the slab of AgLaOS has rearranged, moving an atom of Ag by 2.9 Å. Its bare levels are that slab's, and the work is measured against it.", "Alone, the slab of CuInTe₂ has rearranged, moving an atom of Te by 4.6 Å. Its bare levels are that slab's, and the work is measured against it.", "The joined cell is the search's own, and wasn't started again from the lower bare slabs, so it may not be the lowest. A lower one would have a higher work, and could have another line-up and dipole.", "The comparison with measurements had each search's own bare slabs and joined cell, so it doesn't test a work that is found this way."], "why_null": "Values of bare_ionisation_energy_eV, bare_electron_affinity_eV, work_of_separation_J_per_m2 and interface_dipole_eV that aren't known to be sound are left out."}, "run_times": ["structure search with the learned potential PET-MAD and D3 (144 atoms): 196 s on 16 vCPUs (Intel Xeon).", "r²SCAN+rVV10 potentials and edges of a bulk crystal in our DFT code, 2 runs (8 atoms): 7 to 13 s each on 16 vCPUs (AMD EPYC, Intel Xeon).", "HSE06 band edges of a bulk crystal in our DFT code, 2 runs (8 atoms): 14 to 17 s each on 16 vCPUs (AMD EPYC, Intel Xeon).", "r²SCAN+rVV10 relaxation of a slab in our DFT code, 3 runs (64 to 144 atoms): 79 to 1,453 s each on 16 vCPUs (AMD EPYC).", "r²SCAN+rVV10 single point of a slab in our DFT code (144 atoms): 377 s on 60 vCPUs (AMD EPYC).", "r²SCAN+rVV10 single point of a slab in our DFT code, 2 runs (64 to 80 atoms): 110 to 112 s each on 16 vCPUs (AMD EPYC).", "r²SCAN+rVV10 single point of the table's slab in our DFT code (80 atoms): 148 s on 16 vCPUs (Intel Xeon).", "r²SCAN+rVV10 relaxation of the film that starts from the table's slab in our DFT code (64 atoms): 316 s on 16 vCPUs (Intel Xeon).", "r²SCAN+rVV10 single point of the film that starts from the table's slab in our DFT code (64 atoms): 151 s on 16 vCPUs (Intel Xeon).", "HSE06 band edges of AgLaOS, at listed points and over the zone, in our DFT code (8 atoms): 15 s on 16 vCPUs (Intel Xeon).", "HSE06 band edges of CuInTe₂, at listed points and over the zone, in our DFT code (8 atoms): 18 s on 16 vCPUs (AMD EPYC)."]}